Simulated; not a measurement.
{"series": "The 180° wall on (010), with the tetragonal pattern reversed and the polar layers in register, which is locally Pbca, moving so that the threefold oxygens pass through the cations' plane, into the next tetrahedron along c, in HfO₂, with Y in place of Hf, with a charge of −1, at (0, 0, 0) of the non-polar parent's cell", "what_changes": "the biaxial strain", "about": "These values are gathered from the members' own records, and the series may have further members that aren't given here. A pair of members is compared in the methods that have both. The methods disagree on it if two put it in opposite orders, each by more than any stated margin, and it's otherwise too close to tell if one is within that margin. Signs are counted likewise. A percentage is null where the mean size is within the margin. Agreement between methods doesn't show that they're right.", "quantities": [{"quantity": "the defect's binding energy to the wall, in eV", "methods_and_checks": ["Plane-wave PAW DFT at 0 K in the DFT code. The structures are r²SCAN+rVV10's, and the other methods are single points on those, scaled to their own lattices. No measured binding energy was found. In cells of 1.5 to 2.25 times the area, those of 54 cases in wurtzites changed on average by 7% of their mean size (one more took another form), three in PbTiO₃ by 27% and nine in HfO₂ by 23%."], "members": [{"member": "−2%", "r²SCAN": 0.035, "PBEsol": 0.033, "LDA": 0.033, "HSE06": 0.036}, {"member": "0%", "r²SCAN": 0.044, "PBEsol": 0.039, "LDA": 0.037, "HSE06": 0.044}, {"member": "+1%", "r²SCAN": 0.053, "PBEsol": 0.046, "LDA": 0.041, "HSE06": 0.052}]}, {"quantity": "the barrier of the step through the defect, as the mean of its two directions, less the clean wall's, in eV", "methods_and_checks": ["Plane-wave PAW DFT at 0 K in the DFT code. The structures are r²SCAN+rVV10's, and the other methods are single points on those, scaled to their own lattices. These barriers are for a periodic cell, and none has been checked against a measurement. In AlN eight defects' effects on one changed by 100% of their mean size, on average, in a cell of twice the area."], "members": [{"member": "−2%", "r²SCAN+rVV10": 0.11, "r²SCAN": 0.137, "PBEsol": 0.107, "LDA": 0.077, "HSE06": 0.14}, {"member": "0%", "r²SCAN+rVV10": 0.104, "r²SCAN": 0.124, "PBEsol": 0.102, "LDA": 0.08, "HSE06": 0.126}, {"member": "+1%", "r²SCAN+rVV10": 0.092, "r²SCAN": 0.108, "PBEsol": 0.089, "LDA": 0.071, "HSE06": 0.11}], "agreement": {"margin": 0.02, "all methods": {"on_each_member's_sign": {"agree": 3, "disagree": 0}, "on_each_pair's_order": {"agree": 0, "disagree": 0, "too_close_to_tell": 3}}, "r²SCAN against r²SCAN+rVV10": {"on_each_member's_sign": {"agree": 3, "disagree": 0}, "on_each_pair's_order": {"agree": 0, "disagree": 0, "too_close_to_tell": 3}, "mean_difference": 0.021, "mean_absolute_difference_as_percent_of_the_mean_size": 20.6, "mean_absolute_difference_in_changes_between_members_as_percent_of_their_mean_size": null}, "PBEsol against r²SCAN+rVV10": {"on_each_member's_sign": {"agree": 3, "disagree": 0}, "on_each_pair's_order": {"agree": 0, "disagree": 0, "too_close_to_tell": 3}, "mean_difference": -0.00267, "mean_absolute_difference_as_percent_of_the_mean_size": 2.6, "mean_absolute_difference_in_changes_between_members_as_percent_of_their_mean_size": null}, "LDA against r²SCAN+rVV10": {"on_each_member's_sign": {"agree": 3, "disagree": 0}, "on_each_pair's_order": {"agree": 0, "disagree": 0, "too_close_to_tell": 3}, "mean_difference": -0.026, "mean_absolute_difference_as_percent_of_the_mean_size": 25.5, "mean_absolute_difference_in_changes_between_members_as_percent_of_their_mean_size": null}, "HSE06 against r²SCAN+rVV10": {"on_each_member's_sign": {"agree": 3, "disagree": 0}, "on_each_pair's_order": {"agree": 0, "disagree": 0, "too_close_to_tell": 3}, "mean_difference": 0.0233, "mean_absolute_difference_as_percent_of_the_mean_size": 22.9, "mean_absolute_difference_in_changes_between_members_as_percent_of_their_mean_size": null}}}, {"quantity": "the highest climb to pass the defect, in the harder direction, less the clean wall's barrier, in eV", "methods_and_checks": ["Plane-wave PAW DFT at 0 K in the DFT code. The structures are r²SCAN+rVV10's, and the other methods are single points on those, scaled to their own lattices. These barriers are for a periodic cell, and none has been checked against a measurement. In AlN eight defects' effects on one changed by 100% of their mean size, on average, in a cell of twice the area."], "members": [{"member": "−2%", "r²SCAN+rVV10": 0.143, "r²SCAN": 0.167, "PBEsol": 0.138, "LDA": 0.138, "HSE06": 0.166}, {"member": "0%", "r²SCAN+rVV10": 0.126, "r²SCAN": 0.141, "PBEsol": 0.122, "LDA": 0.116, "HSE06": 0.139}, {"member": "+1%", "r²SCAN+rVV10": 0.107, "r²SCAN": 0.117, "PBEsol": 0.102, "LDA": 0.105, "HSE06": 0.114}], "agreement": {"margin": 0.02, "all methods": {"on_each_member's_sign": {"agree": 3, "disagree": 0}, "on_each_pair's_order": {"agree": 1, "disagree": 0, "too_close_to_tell": 2}}, "r²SCAN against r²SCAN+rVV10": {"on_each_member's_sign": {"agree": 3, "disagree": 0}, "on_each_pair's_order": {"agree": 1, "disagree": 0, "too_close_to_tell": 2}, "mean_difference": 0.0163, "mean_absolute_difference_as_percent_of_the_mean_size": 13.0, "mean_absolute_difference_in_changes_between_members_as_percent_of_their_mean_size": 38.9}, "PBEsol against r²SCAN+rVV10": {"on_each_member's_sign": {"agree": 3, "disagree": 0}, "on_each_pair's_order": {"agree": 1, "disagree": 0, "too_close_to_tell": 2}, "mean_difference": -0.00467, "mean_absolute_difference_as_percent_of_the_mean_size": 3.7, "mean_absolute_difference_in_changes_between_members_as_percent_of_their_mean_size": 2.8}, "LDA against r²SCAN+rVV10": {"on_each_member's_sign": {"agree": 3, "disagree": 0}, "on_each_pair's_order": {"agree": 1, "disagree": 0, "too_close_to_tell": 2}, "mean_difference": -0.00567, "mean_absolute_difference_as_percent_of_the_mean_size": 4.5, "mean_absolute_difference_in_changes_between_members_as_percent_of_their_mean_size": 22.2}, "HSE06 against r²SCAN+rVV10": {"on_each_member's_sign": {"agree": 3, "disagree": 0}, "on_each_pair's_order": {"agree": 1, "disagree": 0, "too_close_to_tell": 2}, "mean_difference": 0.0143, "mean_absolute_difference_as_percent_of_the_mean_size": 11.4, "mean_absolute_difference_in_changes_between_members_as_percent_of_their_mean_size": 44.4}}}]}